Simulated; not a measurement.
{"material": "amorphous Sb₁₉Ge₁₅Te₆₆", "family": "chalcogenide glasses", "design": {"Ge": 15, "As": 0, "Sb": 19, "Si": 0, "Ga": 0, "chalcogens": {"Te": 100}}, "nominal_atomic_percent": {"Sb": 19, "Ge": 15, "Te": 66.0}, "method": "One small cell of this glass, which a learned potential quenched from the melt. r²SCAN-D3 in the DFT code relaxed the atoms without spin, in a cell whose volume the potential had set, and HSE06 was run on the result. A gap lies between a cell's highest filled and lowest empty levels at Γ. The gap without tail states leaves about four orbitals per hundred atoms out of each band. The formation energy is from the elements' crystals, with no correction. The quench is many orders of magnitude faster than any real melt's, and the glass has no hydrogen or pores, so a deposited film may be denser or lighter. This composition may crystallise or unmix when it is really melted. In tests r²SCAN-D3 lowered the potential's resting cells by 20 to 75 meV/atom, so the potential's structures are approximate.", "check_against_measurements": "None of these values has been checked against measurements.", "atoms_in_the_cell": {"Ge": 12, "Sb": 16, "Te": 54}, "shows_crystalline_order": false, "formation_energy_ev_per_atom": 0.029, "r2scan_gap_ev": 0.309, "r2scan_gap_without_tail_states_ev": 0.814, "hse06_gap_ev": 0.391, "hse06_gap_without_tail_states_ev": 1.087, "relaxation": {"converged": true, "steps": 16, "energy_change_ev": -2.604, "largest_force_left_ev_per_angstrom": 0.031}, "structure_from_the_learned_potential": {"cubic_cell_side_angstrom": 14.106, "positions_angstrom": {"Ge": [[9.174, 13.206, 3.677], [9.258, 13.512, 10.932], [2.555, 9.368, 7.493], [12.42, 4.099, 6.942], [5.348, 6.8, 5.152], [10.084, 5.485, 9.371], [1.608, 8.623, 3.379], [8.58, 2.224, 8.168], [4.23, 8.203, 10.639], [5.567, 5.782, 0.06], [4.806, 1.264, 9.7], [2.687, 5.021, 3.165]], "Sb": [[2.886, 12.596, 4.861], [13.387, 12.399, 10.754], [2.589, 4.789, 11.392], [1.602, 13.34, 9.164], [2.781, 2.381, 6.373], [13.141, 8.681, 11.987], [13.109, 0.284, 6.034], [9.061, 5.556, 5.434], [9.837, 9.418, 8.924], [12.557, 1.115, 2.122], [13.478, 11.236, 0.747], [9.424, 8.868, 2.314], [13.232, 2.843, 11.853], [6.899, 7.837, 11.119], [9.213, 4.318, 12.804], [6.048, 11.013, 8.132]], "Te": [[2.048, 11.097, 2.58], [8.037, 11.368, 2.235], [10.202, 13.885, 13.381], [2.946, 0.537, 11.394], [3.77, 10.734, 9.936], [1.845, 3.027, 13.632], [13.566, 7.996, 1.844], [4.703, 13.848, 7.528], [11.257, 13.654, 9.212], [6.214, 5.093, 11.555], [7.742, 4.827, 8.347], [8.114, 11.142, 10.693], [4.278, 3.555, 8.552], [8.102, 1.413, 0.136], [8.704, 1.592, 2.881], [3.477, 6.994, 8.457], [11.869, 9.145, 3.809], [14.016, 5.279, 10.666], [0.418, 11.933, 6.537], [8.17, 5.498, 1.057], [4.0, 7.277, 2.735], [5.987, 12.571, 13.069], [6.744, 1.275, 6.13], [7.236, 8.242, 8.109], [11.237, 10.435, 13.149], [11.766, 12.789, 3.434], [5.132, 3.006, 0.44], [0.734, 1.136, 3.932], [1.171, 10.54, 12.722], [13.165, 9.889, 9.428], [6.562, 4.452, 4.501], [0.633, 8.335, 5.808], [5.321, 13.479, 3.132], [4.669, 10.196, 13.654], [10.857, 3.058, 9.975], [2.907, 7.252, 12.745], [0.836, 4.944, 1.301], [8.502, 12.846, 6.225], [7.843, 8.185, 4.63], [1.928, 5.093, 5.724], [10.372, 10.683, 6.397], [4.076, 2.796, 3.054], [4.447, 10.212, 5.713], [10.067, 6.926, 11.566], [10.347, 2.627, 5.938], [11.433, 6.704, 7.507], [0.516, 1.788, 8.157], [13.171, 4.843, 4.43], [10.674, 5.203, 3.025], [7.314, 1.293, 10.675], [14.026, 13.997, 0.065], [4.109, 13.778, 0.701], [6.851, 8.568, 14.05], [11.822, 3.967, 14.021]]}}, "structure_relaxed_by_dft": {"cubic_cell_side_angstrom": 14.106, "positions_angstrom": {"Ge": [[9.278, 13.335, 3.331], [9.2, 13.416, 10.91], [2.328, 9.259, 7.831], [12.663, 4.24, 6.714], [5.188, 6.549, 5.171], [10.224, 5.396, 9.249], [1.414, 8.548, 3.524], [8.782, 2.277, 7.579], [4.333, 8.325, 10.887], [5.612, 5.502, 0.113], [4.678, 0.826, 9.875], [2.717, 4.724, 3.076]], "Sb": [[2.785, 12.316, 5.021], [12.995, 12.503, 10.831], [2.564, 5.115, 11.194], [1.339, 13.19, 9.207], [3.053, 2.088, 6.601], [13.333, 8.655, 12.277], [13.143, 0.183, 6.021], [9.161, 5.655, 5.389], [9.755, 9.359, 8.894], [12.82, 1.462, 2.252], [13.456, 11.188, 1.022], [9.439, 8.91, 2.465], [13.292, 3.005, 11.64], [6.981, 7.897, 11.485], [9.286, 4.267, 12.611], [5.971, 10.905, 8.124]], "Te": [[2.256, 10.862, 2.654], [8.274, 11.466, 1.842], [10.594, 14.049, 13.023], [2.704, 0.426, 11.526], [3.961, 10.832, 10.106], [1.781, 3.382, 13.419], [13.587, 8.272, 1.75], [4.432, 13.621, 7.632], [10.983, 13.512, 8.984], [6.167, 5.134, 11.58], [7.885, 4.819, 8.187], [8.123, 11.007, 10.673], [4.379, 3.229, 8.862], [8.169, 1.292, 13.912], [8.981, 1.682, 2.421], [3.593, 6.988, 8.687], [11.42, 9.498, 4.387], [14.038, 5.311, 10.197], [0.1, 11.755, 6.632], [8.282, 5.508, 0.82], [3.793, 7.131, 2.781], [5.74, 12.629, 13.441], [6.683, 2.039, 5.764], [7.126, 8.248, 8.3], [11.224, 10.059, 13.587], [11.891, 13.056, 3.422], [5.287, 2.755, 0.11], [0.959, 0.982, 4.096], [1.023, 10.845, 12.844], [13.086, 9.904, 9.684], [6.792, 4.41, 4.144], [0.535, 8.201, 5.976], [5.173, 13.405, 3.555], [4.653, 10.137, 13.809], [10.997, 2.951, 9.751], [2.605, 7.519, 12.697], [0.529, 4.525, 1.62], [8.373, 13.335, 5.813], [7.611, 8.157, 4.666], [2.52, 4.868, 5.692], [10.346, 11.097, 6.468], [4.193, 2.614, 2.653], [4.219, 9.919, 5.952], [10.189, 6.883, 11.388], [10.576, 2.918, 5.563], [11.525, 6.721, 7.404], [0.589, 1.661, 8.167], [13.205, 5.516, 4.3], [10.782, 5.699, 2.926], [7.256, 1.171, 10.583], [14.056, 0.124, 0.194], [3.875, 13.586, 1.144], [6.78, 8.442, 0.3], [11.808, 3.914, 13.885]]}}, "run_times": ["a learned potential's quench at 0.5 K/ps in LAMMPS, 4 melts to a run, 4 runs (400 atoms): 5,245 to 5,357 s each on 4 vCPUs (AMD EPYC).", "a learned potential's quench of 6 small cells in LAMMPS (82 atoms): 234 s on 4 vCPUs (AMD EPYC).", "r²SCAN-D3 relaxation, 6 runs (77 to 82 atoms): 87 to 337 s each on 16 vCPUs (AMD EPYC, Intel Xeon).", "r²SCAN-D3 single point, 6 runs (77 to 82 atoms): 9 to 18 s each on 16 vCPUs (AMD EPYC, Intel Xeon).", "HSE06 single point, 6 runs (77 to 82 atoms): 30 to 73 s each on 16 vCPUs (AMD EPYC, Intel Xeon)."]}